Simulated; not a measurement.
{"formula": "Ba3GdIrO6", "space_group": "R-3c", "property": "Bader charges", "method": {"name": "r²SCAN, with Bader's analysis of the density", "program": "our DFT code", "known_error": "In our tests on over 100 crystals, our DFT code's and VASP's mean charges of an element differed by 0.01 e in the median, and by about 0.3 e at most, in perchlorates, where our DFT code's match a calculation with all the electrons."}, "notes": ["A Bader charge is not an oxidation state: in a salt it's usually smaller, and in an alloy it also counts how the atoms share the space.", "Our own script averages the atoms' charges, and gives any maximum of the density on a bond between two like atoms of a non-metal or metalloid to those atoms.", "The values leave out spin–orbit coupling.", "The remaining notes are on the crystal's structure and ground state.", "The gap in r²SCAN is typically 20 to 30% too narrow, by our tests.", "With spin–orbit coupling a gap in r²SCAN is usually too narrow, so it needn't be nearer the real one than the gap without.", "r²SCAN can choose the wrong magnetic order, or give one to a crystal that really has none."], "caution": "The crystal's structure or ground state is in some doubt; see the notes after the results.", "values": {"mean_charges_e": {"Ba": 1.53, "Gd": 1.99, "Ir": 1.24, "O": -1.3}, "mean_basin_volumes_Å3": {"Ba": 23.0, "Gd": 15.2, "Ir": 13.3, "O": 13.7}}, "structure": {"cell": {"a": 10.309, "c": 11.707}, "sites": [["Ba", "18e", 0.3675, 0, 0.25], ["Gd", "6a", 0, 0, 0.25], ["Ir", "6b", 0, 0, 0], ["O", "36f", 0.0185, 0.1698, 0.3877]], "relaxed_in": "r²SCAN", "starting_structure": "a guess, made by putting other elements into another crystal's structure, and relaxing or resizing it with learned potentials"}, "ground_state": {"method": "r²SCAN", "program": "our DFT code", "energy_above_hull_meV_per_atom": 0, "magnetic_order": "antiferromagnetic", "kind_of_order_is_decided_in_this_method": false}, "notes_on_the_results": {"notes": ["The remaining notes are on the crystal's structure and ground state.", "The magnetic order is undecided, since the lowest states are too close to rank with confidence.", "The gap depends on the order: in r²SCAN and on the same k-points, another state, with a net moment of 7.0 μB per formula unit, has a gap that is 0.09 eV narrower."]}, "run_times": {"this_property": ["Our DFT code, r²SCAN single point with Bader charges (22 atoms, 112 k-points, spin-polarised): 80 s on 16 vCPUs (Intel Xeon)."]}}